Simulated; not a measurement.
{"formula": "Sr3Pd8Au", "space_group": "R-3m", "property": "Bader charges", "method": {"name": "r²SCAN, with Bader's analysis of the density", "program": "our DFT code", "known_error": "In our tests on over 100 crystals, our DFT code's and VASP's mean charges of an element differed by 0.01 e in the median, and by about 0.3 e at most, in perchlorates, where our DFT code's match a calculation with all the electrons."}, "notes": ["Sites are numbered by element in the order of the structure's list, and are given only where an element's atoms differ by 0.05 e or more.", "A Bader charge is not an oxidation state: in a salt it's usually smaller, and in an alloy it also counts how the atoms share the space.", "Our own script averages the atoms' charges, and gives any maximum of the density on a bond between two like atoms of a non-metal or metalloid to those atoms.", "Electrons between the atoms, as in an electride, count as an atom's unless the density has a maximum there.", "The values leave out spin–orbit coupling."], "values": {"mean_charges_e": {"Sr": 1.38, "Pd": -0.43, "Au": -0.7}, "charges_of_unlike_sites_e": {"Sr1": 1.43, "Sr2": 1.35, "Pd1": -0.33, "Pd2": -0.46}, "mean_basin_volumes_Å3": {"Sr": 17.8, "Pd": 19.9, "Au": 23.0}}, "structure": {"cell": {"a": 5.491, "c": 27.054}, "sites": [["Sr", "3a", 0, 0, 0], ["Sr", "6c", 0, 0, 0.1384], ["Pd", "6c", 0, 0, 0.3326], ["Pd", "18h", 0.1658, 0.8342, 0.2506], ["Au", "3b", 0, 0, 0.5]], "relaxed_in": "r²SCAN", "starting_structure": "a guess, made by putting other elements into another crystal's structure, and relaxing or resizing it with learned potentials"}, "ground_state": {"method": "r²SCAN", "program": "our DFT code", "energy_above_hull_meV_per_atom": 0, "magnetic_order": "none"}, "run_times": {"this_property": ["Our DFT code, r²SCAN single point with Bader charges (12 atoms, 400 k-points): 32 s on 4 vCPUs (AMD EPYC)."]}}